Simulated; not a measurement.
{"formula": "Ra3Y2O5Cl2", "space_group": "I4/mmm", "property": "Bader charges", "method": {"name": "r²SCAN, with Bader's analysis of the density", "program": "our DFT code", "known_error": "In our tests on over 100 crystals, our DFT code's and VASP's mean charges of an element differed by 0.01 e in the median, and by about 0.3 e at most, in perchlorates, where our DFT code's match a calculation with all the electrons."}, "notes": ["A Bader charge is not an oxidation state: in a salt it's usually smaller, and in an alloy it also counts how the atoms share the space.", "Our own script averages the atoms' charges, and gives any maximum of the density on a bond between two like atoms of a non-metal or metalloid to those atoms.", "The values leave out spin–orbit coupling.", "The remaining notes are on the crystal's structure and ground state.", "Nearly all the compounds of Ra from which the hull is built are copies of like elements' compounds, so a missing competing phase is likelier than usual.", "The gap in r²SCAN is typically 20 to 30% too narrow, by our tests."], "structure": {"cell": {"a": 4.473, "c": 25.457}, "sites": [["Ra", "2a", 0, 0, 0], ["Ra", "4e", 0, 0, 0.1615], ["Y", "4e", 0, 0, 0.4163], ["O", "2b", 0, 0, 0.5], ["O", "8g", 0, 0.5, 0.0946], ["Cl", "4e", 0, 0, 0.2964]], "relaxed_in": "r²SCAN", "starting_structure": "a guess, made by putting other elements into another crystal's structure, with its cell estimated from like compounds, by learned potentials and a fit to DFT's volumes"}, "values": {"mean_charges_e": {"Ra": 1.59, "Y": 2.15, "O": -1.48, "Cl": -0.84}, "mean_basin_volumes_Å3": {"Ra": 28.4, "Y": 12.6, "O": 16.2, "Cl": 31.8}}, "ground_state": {"method": "r²SCAN", "program": "our DFT code", "energy_above_hull_meV_per_atom": 0, "magnetic_order": "none"}, "run_times": {"this_property": ["Our DFT code, r²SCAN single point with Bader charges (12 atoms, 144 k-points): 29 s on 4 vCPUs (Intel Xeon)."]}}